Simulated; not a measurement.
{"material": "Pa-3 MgSe₂(100) on P4₂/mnm MgH₂(100)", "family": "junctions of semiconductors and insulators", "design": {"substrate": "MgH2", "film": "MgSe2", "fit": 1}, "method": "One abrupt interface between two stoichiometric slabs in vacuum, at 0 K, with the film strained to the substrate. Indices are on the axes of each space group's standard setting. Each crystal was relaxed beforehand in r²SCAN+rVV10 in VASP. The learned potential PET-MAD ranked its faces and endings, and with D3 chose the arrangement, and but for magnetic metals and some other magnets set the film's thinning and inner displacements and each slab's far face, which DFT holds as they are. r²SCAN+rVV10 in our DFT code (PAW, 480 eV, dipole correction) relaxed up to 6 Å on each side of the interface, and the same atoms of each slab alone, for up to three pairs of endings. The values are those of the pair with the highest work of separation less the cost of its two cuts, which is the potential's less what the bare slabs gain in DFT. Band edges are those of the unstrained bulk crystals in HSE06, plus any spin–orbit shift from r²SCAN in VASP, lined up by the atoms' potentials in each slab's middle, and followed to the interface along any field there.", "check_against_measurements": {"summary": "The valence offsets were compared with published measurements on 103 pairs, whatever face was measured, and the conduction offsets on 40, many of them derived from measured gaps. They were 0.91 and 0.93 eV off (root mean square). Half of the valence offsets were within 0.38 eV, but 19 missed by over 1 eV, and the worst by 3.9 eV. Sorted afterwards, those with a face that is said to be made neutral by a partly filled plane, or with a warning of a field, did no better than predicting no change, and those with a gap of over 6 eV were about 1.2 eV off. The work and the dipole are unchecked. About a fifth of the library was added after this comparison: most of its magnets, ordered alloys and semimetals, every crystal of over 24 atoms, and those with Pr, Nd or a noble gas.", "properties": {"valence offset": {"bar": "missed, with a mean error in a change of 0.92 eV, against a bar of 0.35 and 1.76 for predicting no change", "least_change_taken_as_resolved": "0.95 eV"}, "conduction offset": {"bar": "missed, with a mean error in a change of 0.70 eV, against a bar of 0.35 and 1.42 for predicting no change", "least_change_taken_as_resolved": "0.95 eV"}}}, "warnings": ["Nothing tests how far the two crystals would react in time, or whether this interface could be grown. Other faces, endings or oxygen contents can give very different values."], "substrate": {"formula": "MgH2", "space_group": "P4_2/mnm", "lattice_lengths_A": [4.468, 4.468, 2.988], "face": "(100)", "cells_in_the_ending": 1, "outer_planes_before_relaxing": "H, Mg at 0.9 Å, H at 1.7 Å, H at 2.2 Å", "on_the_relaxed_bare_face": "each element's outermost atom lies at a depth of 0.0 Å for H and 1.0 Å for Mg", "hse06_gap_eV": 4.88, "r2scan_rvv10_gap_without_spin_orbit_coupling_eV": 4.37, "spin_orbit_coupling_included": false, "bare_ionisation_energy_eV": 7.31, "bare_electron_affinity_eV": 2.43}, "film": {"formula": "MgSe2", "space_group": "Pa-3", "lattice_lengths_A": [6.441, 6.441, 6.441], "face": "(100)", "cells_in_the_ending": 1, "outer_planes_before_relaxing": "Se₂, Mg₂ at 0.7 Å, Se₂ at 1.4 Å", "on_the_relaxed_bare_face": "each element's outermost atom lies at a depth of 0.0 Å for Se and 1.0 Å for Mg", "note": "The lattice lengths are the unstrained crystal's, and the bare levels the strained film's.", "hse06_gap_eV": 2.67, "r2scan_rvv10_gap_without_spin_orbit_coupling_eV": 2.09, "spin_orbit_coupling_included": true, "bare_ionisation_energy_eV": 5.94, "bare_electron_affinity_eV": 3.27}, "fit": "2 cells of MgSe₂(100) on 6 of MgH₂(100), with [01-1] along [010], in 80.1 Å² and 234 atoms; the film is strained by −1.6% and −1.9% in the plane and +1.3% along its normal", "values": {"valence_offset_eV": 1.98, "conduction_offset_eV": -0.24, "work_of_separation_J_per_m2": 0.72, "shortest_distance_across_A": 1.98, "interface_dipole_eV": 0.6, "alignment": "straddling (type I), with the lower conduction edge in MgSe₂ and the higher valence edge in MgSe₂"}, "standard_errors": {}, "definitions": {"valence_offset_eV": "The film's valence edge less the substrate's.", "conduction_offset_eV": "The film's conduction edge less the substrate's.", "work_of_separation_J_per_m2": "The energy to part the interface into two relaxed slabs, with the film still strained.", "shortest_distance_across_A": "The shortest distance between an atom of the substrate and one of the film.", "interface_dipole_eV": "How far joining raises the film's levels against the substrate's, from where a common vacuum level puts them."}, "search": ["the learned potential PET-MAD, with D3's dispersion, relaxed 32 placings, and has a work of separation of 0.80 J/m² for this one", "MgH₂ ends, before relaxing and in one cell of its face, in H, Mg at 0.9 Å, H at 1.7 Å, H at 2.2 Å", "MgSe₂ ends, before relaxing and in one cell of its face, in Se₂, Mg₂ at 0.7 Å, Se₂ at 1.4 Å"], "other_endings": [], "bonding": "shortest distance across 1.98 Å (Mg–H, the film's atom first); contacts within 1.17 times their covalent radii and 0.7 Å of both atoms' shortest: Mg–H 2.5 per nm² at 1.98–2.00 Å, Se–Mg 3.7 per nm² at 2.60–2.72 Å", "structure": {"cell_A": [[0.0, 8.935, 0.0], [-8.963, 0.0, 0.0], [0.0, 0.0, 51.84]], "symbols": "H Mg H H Mg H H Mg H H Mg H H Mg H H Mg H H Mg H H Mg H H Mg H H Mg H H Mg H H Mg H H Mg H H Mg H H Mg H H Mg H H Mg H H Mg H H Mg H H Mg H H Mg H H Mg H H Mg H H Mg H H Mg H H Mg H H Mg H H Mg H H Mg H H Mg H H Mg H H Mg H H Mg H H Mg H H Mg H H Mg H H Mg H H Mg H H Mg H H Mg H H Mg H H Mg H H Mg H H Mg H H Mg H H Mg H H Mg H H Mg H H Mg H H Mg H H Mg H H Mg H H Mg H H Mg H Se Se Mg Mg Se Se Se Se Mg Mg Se Se Se Se Mg Mg Se Se Se Se Mg Mg Se Se Se Se Mg Mg Se Se Se Se Mg Mg Se Se Se Se Mg Mg Se Se Se Se Mg Mg Se Se Se Se Mg Mg Se Se Se Se Mg Mg Se Se Se Se Mg Mg Se Se Se Se Mg Mg Se Se", "substrate_atoms": 162, "positions_from_the_learned_potential_A": [[-4.49, 0.66, 6.52], [-5.98, 0.1, 7.49], [-4.48, 3.49, 8.32], [-5.97, 1.29, 8.95], [-4.48, 2.23, 9.76], [-5.97, 3.11, 10.63], [-4.48, 0.88, 11.13], [-5.98, 0.0, 11.98], [-4.48, 3.6, 12.85], [-5.98, 1.36, 13.34], [-4.48, 2.23, 14.21], [-5.98, 3.11, 15.09], [-4.48, 0.87, 15.58], [-5.98, 0.0, 16.45], [-4.48, 3.6, 17.32], [-5.98, 1.36, 17.81], [-4.48, 2.23, 18.68], [-5.98, 3.11, 19.55], [-4.48, 0.87, 20.04], [-5.98, 8.93, 20.9], [-4.51, 3.57, 21.76], [-5.98, 1.34, 22.3], [-4.5, 2.21, 23.13], [-5.96, 3.12, 24.11], [-4.43, 0.9, 24.6], [-5.95, 8.9, 25.41], [-4.39, 3.79, 26.38], [-4.49, 5.13, 6.52], [-5.98, 4.57, 7.49], [-4.48, 7.96, 8.32], [-5.97, 5.76, 8.95], [-4.48, 6.7, 9.76], [-5.97, 7.57, 10.63], [-4.48, 5.34, 11.13], [-5.98, 4.47, 11.98], [-4.48, 8.06, 12.85], [-5.98, 5.83, 13.34], [-4.48, 6.7, 14.21], [-5.98, 7.57, 15.09], [-4.48, 5.34, 15.58], [-5.98, 4.47, 16.45], [-4.48, 8.06, 17.32], [-5.98, 5.83, 17.81], [-4.48, 6.7, 18.68], [-5.98, 7.57, 19.55], [-4.48, 5.34, 20.04], [-5.97, 4.47, 20.9], [-4.51, 8.05, 21.77], [-5.96, 5.8, 22.3], [-4.48, 6.71, 23.14], [-6.0, 7.55, 24.1], [-4.54, 5.42, 24.58], [-6.05, 4.44, 25.54], [-4.06, 7.91, 26.26], [-1.5, 0.66, 6.52], [-2.99, 0.1, 7.49], [-1.5, 3.49, 8.32], [-2.99, 1.29, 8.95], [-1.49, 2.23, 9.76], [-2.99, 3.11, 10.63], [-1.49, 0.88, 11.13], [-2.99, 0.0, 11.98], [-1.49, 3.6, 12.85], [-2.99, 1.36, 13.34], [-1.49, 2.23, 14.21], [-2.99, 3.11, 15.09], [-1.49, 0.87, 15.58], [-2.99, 0.0, 16.45], [-1.49, 3.6, 17.32], [-2.99, 1.36, 17.81], [-1.49, 2.23, 18.68], [-2.99, 3.11, 19.55], [-1.49, 0.87, 20.04], [-2.99, 8.92, 20.9], [-1.5, 3.59, 21.73], [-3.02, 1.34, 22.24], [-1.5, 2.24, 23.03], [-3.03, 3.14, 23.86], [-1.46, 0.91, 24.33], [-2.82, 8.89, 25.31], [-1.65, 3.43, 25.93], [-1.5, 5.13, 6.52], [-2.99, 4.57, 7.49], [-1.5, 7.96, 8.32], [-2.99, 5.76, 8.95], [-1.49, 6.7, 9.76], [-2.99, 7.57, 10.63], [-1.49, 5.34, 11.13], [-2.99, 4.47, 11.98], [-1.49, 8.06, 12.85], [-2.99, 5.83, 13.34], [-1.49, 6.7, 14.21], [-2.99, 7.57, 15.09], [-1.49, 5.34, 15.58], [-2.99, 4.47, 16.45], [-1.49, 8.06, 17.32], [-2.99, 5.83, 17.81], [-1.49, 6.7, 18.68], [-2.99, 7.57, 19.55], [-1.49, 5.34, 20.04], [-3.0, 4.46, 20.9], [-1.49, 8.05, 21.74], [-3.0, 5.79, 22.28], [-1.49, 6.73, 23.1], [-2.99, 7.64, 23.88], [-1.55, 5.42, 24.5], [-3.05, 4.44, 25.19], [-1.34, 8.04, 26.01], [-7.47, 0.66, 6.52], [-0.0, 0.1, 7.49], [-7.47, 3.49, 8.32], [-8.96, 1.29, 8.95], [-7.47, 2.23, 9.76], [-8.96, 3.11, 10.63], [-7.47, 0.88, 11.13], [0.0, 0.0, 11.98], [-7.47, 3.6, 12.85], [0.0, 1.36, 13.34], [-7.47, 2.23, 14.21], [0.0, 3.11, 15.09], [-7.47, 0.87, 15.58], [0.0, 0.0, 16.45], [-7.47, 3.6, 17.32], [0.0, 1.36, 17.81], [-7.47, 2.23, 18.68], [0.0, 3.11, 19.55], [-7.47, 0.87, 20.04], [-8.95, 8.93, 20.9], [-7.45, 3.61, 21.78], [-8.92, 1.35, 22.24], [-7.45, 2.26, 23.12], [-0.01, 3.12, 23.91], [-7.42, 0.96, 24.55], [-0.0, 0.02, 25.19], [-7.65, 3.51, 26.36], [-7.47, 5.13, 6.52], [-0.0, 4.57, 7.49], [-7.47, 7.96, 8.32], [-8.96, 5.76, 8.95], [-7.47, 6.7, 9.76], [-8.96, 7.57, 10.63], [-7.47, 5.34, 11.13], [0.0, 4.47, 11.98], [-7.47, 8.06, 12.85], [0.0, 5.83, 13.34], [-7.47, 6.7, 14.21], [0.0, 7.57, 15.09], [-7.47, 5.34, 15.58], [0.0, 4.47, 16.45], [-7.47, 8.06, 17.32], [0.0, 5.83, 17.81], [-7.47, 6.7, 18.68], [0.0, 7.57, 19.55], [-7.47, 5.34, 20.04], [-8.96, 4.47, 20.89], [-7.45, 8.03, 21.77], [-0.01, 5.78, 22.28], [-7.46, 6.65, 23.12], [-8.9, 7.6, 23.88], [-7.53, 5.34, 24.58], [-0.11, 4.4, 25.29], [-7.67, 8.34, 26.4], [-7.42, 3.31, 45.32], [-8.37, 8.73, 45.31], [-1.8, 5.56, 44.36], [-1.62, 0.92, 44.35], [-0.4, 3.28, 43.93], [-8.4, 6.79, 43.93], [-6.21, 4.48, 41.9], [-7.19, 1.0, 41.91], [-3.96, 3.2, 41.3], [-8.49, 3.24, 41.3], [-1.73, 1.96, 40.56], [-0.77, 5.47, 40.55], [-7.5, 3.23, 38.7], [-8.45, 8.66, 38.7], [-1.73, 5.47, 37.99], [-1.73, 1.0, 38.0], [-0.44, 3.24, 37.29], [-8.45, 6.75, 37.29], [-6.21, 4.51, 35.43], [-7.16, 1.0, 35.44], [-3.97, 3.24, 34.73], [-8.45, 3.23, 34.73], [-1.73, 1.96, 34.03], [-0.77, 5.47, 34.03], [-7.5, 3.24, 32.2], [-8.46, 8.66, 32.21], [-1.74, 5.48, 31.45], [-1.73, 0.98, 31.46], [-0.45, 3.23, 30.79], [-8.45, 6.76, 30.79], [-6.1, 4.46, 29.05], [-7.23, 1.05, 29.04], [-3.9, 3.2, 28.21], [-8.38, 3.25, 28.25], [-1.7, 1.92, 27.31], [-0.54, 5.55, 27.69], [-2.93, 7.78, 45.32], [-3.89, 4.26, 45.31], [-6.28, 1.1, 44.36], [-6.1, 5.39, 44.35], [-4.88, 7.74, 43.93], [-3.92, 2.32, 43.93], [-1.73, 0.01, 41.9], [-2.71, 5.47, 41.91], [-8.44, 7.67, 41.3], [-4.01, 7.71, 41.3], [-6.21, 6.42, 40.56], [-5.25, 1.0, 40.55], [-3.01, 7.7, 38.7], [-3.97, 4.19, 38.7], [-6.21, 1.0, 37.99], [-6.21, 5.47, 38.0], [-4.92, 7.7, 37.29], [-3.97, 2.28, 37.29], [-1.73, 0.04, 35.43], [-2.68, 5.47, 35.44], [-8.45, 7.7, 34.73], [-3.97, 7.7, 34.73], [-6.21, 6.42, 34.03], [-5.25, 1.0, 34.03], [-3.02, 7.69, 32.18], [-3.96, 4.2, 32.19], [-6.21, 1.0, 31.53], [-6.21, 5.48, 31.53], [-4.93, 7.7, 30.78], [-3.95, 2.28, 30.79], [-1.75, 0.05, 28.92], [-2.66, 5.45, 28.76], [-8.44, 7.82, 28.22], [-3.99, 7.71, 28.19], [-6.25, 6.28, 27.54], [-5.32, 1.05, 27.67]], "relaxed_positions_A": [[-4.49, 0.66, 6.52], [-5.98, 0.1, 7.49], [-4.48, 3.49, 8.32], [-5.97, 1.29, 8.95], [-4.48, 2.23, 9.76], [-5.97, 3.11, 10.63], [-4.48, 0.88, 11.13], [-5.98, 0.0, 11.98], [-4.48, 3.6, 12.85], [-5.98, 1.36, 13.34], [-4.48, 2.23, 14.21], [-5.98, 3.11, 15.09], [-4.48, 0.87, 15.58], [-5.98, 0.0, 16.45], [-4.48, 3.6, 17.32], [-5.98, 1.36, 17.81], [-4.48, 2.23, 18.68], [-5.98, 3.11, 19.55], [-4.48, 0.87, 20.04], [-5.98, 8.93, 20.91], [-4.5, 3.58, 21.78], [-5.99, 1.35, 22.31], [-4.5, 2.21, 23.15], [-5.97, 3.13, 24.11], [-4.43, 0.91, 24.61], [-5.95, 8.91, 25.45], [-4.4, 3.77, 26.4], [-4.49, 5.13, 6.52], [-5.98, 4.57, 7.49], [-4.48, 7.96, 8.32], [-5.97, 5.76, 8.95], [-4.48, 6.7, 9.76], [-5.97, 7.57, 10.63], [-4.48, 5.34, 11.13], [-5.98, 4.47, 11.98], [-4.48, 8.06, 12.85], [-5.98, 5.83, 13.34], [-4.48, 6.7, 14.21], [-5.98, 7.57, 15.09], [-4.48, 5.34, 15.58], [-5.98, 4.47, 16.45], [-4.48, 8.06, 17.32], [-5.98, 5.83, 17.81], [-4.48, 6.7, 18.68], [-5.98, 7.57, 19.55], [-4.48, 5.34, 20.04], [-5.97, 4.47, 20.91], [-4.5, 8.05, 21.78], [-5.97, 5.82, 22.31], [-4.48, 6.71, 23.16], [-5.99, 7.57, 24.12], [-4.54, 5.41, 24.59], [-6.05, 4.45, 25.58], [-4.09, 7.93, 26.27], [-1.5, 0.66, 6.52], [-2.99, 0.1, 7.49], [-1.5, 3.49, 8.32], [-2.99, 1.29, 8.95], [-1.49, 2.23, 9.76], [-2.99, 3.11, 10.63], [-1.49, 0.88, 11.13], [-2.99, 0.0, 11.98], [-1.49, 3.6, 12.85], [-2.99, 1.36, 13.34], [-1.49, 2.23, 14.21], [-2.99, 3.11, 15.09], [-1.49, 0.87, 15.58], [-2.99, 0.0, 16.45], [-1.49, 3.6, 17.32], [-2.99, 1.36, 17.81], [-1.49, 2.23, 18.68], [-2.99, 3.11, 19.55], [-1.49, 0.87, 20.04], [-2.99, 8.92, 20.91], [-1.5, 3.59, 21.74], [-3.02, 1.35, 22.24], [-1.5, 2.24, 23.05], [-3.03, 3.13, 23.89], [-1.46, 0.9, 24.33], [-2.83, 8.91, 25.32], [-1.64, 3.4, 25.97], [-1.5, 5.13, 6.52], [-2.99, 4.57, 7.49], [-1.5, 7.96, 8.32], [-2.99, 5.76, 8.95], [-1.49, 6.7, 9.76], [-2.99, 7.57, 10.63], [-1.49, 5.34, 11.13], [-2.99, 4.47, 11.98], [-1.49, 8.06, 12.85], [-2.99, 5.83, 13.34], [-1.49, 6.7, 14.21], [-2.99, 7.57, 15.09], [-1.49, 5.34, 15.58], [-2.99, 4.47, 16.45], [-1.49, 8.06, 17.32], [-2.99, 5.83, 17.81], [-1.49, 6.7, 18.68], [-2.99, 7.57, 19.55], [-1.49, 5.34, 20.04], [-3.0, 4.47, 20.91], [-1.49, 8.05, 21.76], [-2.99, 5.8, 22.3], [-1.49, 6.73, 23.14], [-2.99, 7.64, 23.89], [-1.56, 5.4, 24.53], [-3.06, 4.42, 25.23], [-1.38, 8.0, 25.99], [-7.47, 0.66, 6.52], [-0.0, 0.1, 7.49], [-7.47, 3.49, 8.32], [-8.96, 1.29, 8.95], [-7.47, 2.23, 9.76], [-8.96, 3.11, 10.63], [-7.47, 0.88, 11.13], [0.0, 0.0, 11.98], [-7.47, 3.6, 12.85], [0.0, 1.36, 13.34], [-7.47, 2.23, 14.21], [0.0, 3.11, 15.09], [-7.47, 0.87, 15.58], [0.0, 0.0, 16.45], [-7.47, 3.6, 17.32], [0.0, 1.36, 17.81], [-7.47, 2.23, 18.68], [0.0, 3.11, 19.55], [-7.47, 0.87, 20.04], [-8.95, 8.93, 20.91], [-7.46, 3.61, 21.79], [-8.92, 1.37, 22.25], [-7.46, 2.27, 23.16], [-0.02, 3.13, 23.94], [-7.44, 0.95, 24.58], [-0.02, 0.01, 25.23], [-7.64, 3.5, 26.39], [-7.47, 5.13, 6.52], [-0.0, 4.57, 7.49], [-7.47, 7.96, 8.32], [-8.96, 5.76, 8.95], [-7.47, 6.7, 9.76], [-8.96, 7.57, 10.63], [-7.47, 5.34, 11.13], [0.0, 4.47, 11.98], [-7.47, 8.06, 12.85], [0.0, 5.83, 13.34], [-7.47, 6.7, 14.21], [0.0, 7.57, 15.09], [-7.47, 5.34, 15.58], [0.0, 4.47, 16.45], [-7.47, 8.06, 17.32], [0.0, 5.83, 17.81], [-7.47, 6.7, 18.68], [0.0, 7.57, 19.55], [-7.47, 5.34, 20.04], [-8.96, 4.47, 20.9], [-7.45, 8.03, 21.78], [-0.01, 5.79, 22.29], [-7.46, 6.65, 23.15], [-8.9, 7.6, 23.91], [-7.52, 5.34, 24.6], [-0.1, 4.4, 25.34], [-7.68, 8.33, 26.45], [-7.41, 3.3, 45.4], [-8.36, 8.72, 45.4], [-1.79, 5.56, 44.44], [-1.62, 0.92, 44.44], [-0.39, 3.27, 44.01], [-8.39, 6.78, 44.01], [-6.2, 4.47, 41.99], [-7.19, 0.99, 42.0], [-3.95, 3.19, 41.38], [-8.48, 3.24, 41.39], [-1.72, 1.95, 40.64], [-0.77, 5.46, 40.64], [-7.49, 3.23, 38.78], [-8.44, 8.65, 38.78], [-1.72, 5.46, 38.08], [-1.72, 1.0, 38.08], [-0.43, 3.23, 37.37], [-8.45, 6.74, 37.38], [-6.21, 4.51, 35.52], [-7.16, 1.0, 35.52], [-3.96, 3.23, 34.82], [-8.44, 3.23, 34.82], [-1.72, 1.95, 34.12], [-0.77, 5.46, 34.11], [-7.5, 3.24, 32.26], [-8.45, 8.65, 32.28], [-1.73, 5.48, 31.5], [-1.72, 0.97, 31.5], [-0.45, 3.23, 30.85], [-8.43, 6.76, 30.85], [-6.09, 4.45, 29.11], [-7.23, 1.05, 29.1], [-3.9, 3.19, 28.25], [-8.37, 3.26, 28.31], [-1.69, 1.91, 27.31], [-0.52, 5.55, 27.74], [-2.93, 7.77, 45.4], [-3.88, 4.25, 45.4], [-6.27, 1.09, 44.44], [-6.1, 5.38, 44.44], [-4.87, 7.74, 44.01], [-3.91, 2.31, 44.01], [-1.72, 0.0, 41.99], [-2.71, 5.46, 42.0], [-8.43, 7.66, 41.38], [-4.0, 7.71, 41.39], [-6.2, 6.42, 40.64], [-5.25, 0.99, 40.64], [-3.01, 7.7, 38.78], [-3.96, 4.19, 38.78], [-6.2, 1.0, 38.08], [-6.2, 5.46, 38.08], [-4.92, 7.7, 37.37], [-3.96, 2.27, 37.38], [-1.72, 0.04, 35.52], [-2.67, 5.46, 35.52], [-8.44, 7.7, 34.82], [-3.96, 7.7, 34.82], [-6.2, 6.42, 34.12], [-5.25, 0.99, 34.11], [-3.01, 7.69, 32.24], [-3.94, 4.19, 32.25], [-6.2, 0.99, 31.6], [-6.2, 5.48, 31.59], [-4.92, 7.69, 30.83], [-3.95, 2.28, 30.85], [-1.75, 0.04, 28.96], [-2.65, 5.44, 28.78], [-8.42, 7.81, 28.31], [-3.97, 7.71, 28.24], [-6.24, 6.27, 27.6], [-5.33, 1.04, 27.74]], "largest_force_eV_per_A": 0.063}, "run_times": ["structure search with the learned potential PET-MAD and D3 (234 atoms): 589 s on 16 vCPUs (Intel Xeon).", "r²SCAN+rVV10 potentials and edges of a bulk crystal in our DFT code, 2 runs (6 to 12 atoms): 4 to 12 s each on 16 vCPUs (AMD EPYC, Intel Xeon).", "HSE06 band edges of a bulk crystal in our DFT code, 2 runs (6 to 12 atoms): 4 to 14 s each on 16 vCPUs (AMD EPYC).", "r²SCAN+rVV10 relaxation of a slab in our DFT code, 3 runs (72 to 234 atoms): 33 to 245 s each on 16 vCPUs (AMD EPYC).", "r²SCAN+rVV10 single point of a slab in our DFT code, 3 runs (72 to 234 atoms): 84 to 263 s each on 16 vCPUs (AMD EPYC)."]}